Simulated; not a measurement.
{"series": "Local modes of Nb_Hf–H_i in monoclinic HfO₂, by charge", "what_changes": "the charge", "about": "These values are gathered from the members' own records, and the series may have further members that aren't given here. A pair of members is compared in the methods that have both. The methods disagree on it if two put it in opposite orders, each by more than any stated margin, and it's otherwise too close to tell if one is within that margin. Signs are counted likewise. A percentage is null where the mean size is within the margin. Agreement between methods doesn't show that they're right.", "quantities": [{"quantity": "the harmonic wavenumber of the highest local vibrational mode of the defect's light atoms and their neighbours, in cm⁻¹", "methods_and_checks": ["Plane-wave PAW DFT in VASP, by finite displacements, in cells of 64 to 224 sites. Each method relaxes the defect itself, on one fixed lattice. A mode counts as local only outside the host's phonon bands, so a defect with none may still vibrate faster than one whose mode lies in a gap between them. Another method's value is for the mode that is highest in r²SCAN, though it may not be that method's own highest. It's r²SCAN's value times their ratio, which may be from a smaller cell or fewer k-points. A small v is a vacancy. For modes of H, r²SCAN passed a check against 43 measured lines, mostly stretches, in Si, Ge, III–V and II–VI compounds and oxides. Taking the anharmonic fundamental where one is given, it was 3.3% off on average and 12% at worst, and its changes between defects in one host were 15% off, with the right sign in all 61 that were over 3%. Ten of those stretches have only a harmonic value, which was 5% too high on average. With the same anharmonic shifts, HSE06 was about 4% off (mostly too high), PBEsol 6% (mostly too low) and RPBE 3%."], "members": [{"member": "-1", "note": "In r²SCAN it lies 116% above the host's phonon bands. The light atom with the largest share is H (98%), which is nearest to Nb at 1.77 Å and O at 2.14 Å.", "r²SCAN": 1770.0, "HSE06": 1786.0, "PBEsol": 1658.0, "RPBE": 1712.0}, {"member": "0", "note": "In r²SCAN it lies 137% above the host's phonon bands. The light atom with the largest share is H (99%), which is nearest to Nb at 1.71 Å and O at 2.10 Å.", "r²SCAN": 1944.0, "HSE06": 1991.0, "PBEsol": 1811.0, "RPBE": 1859.0}, {"member": "+1", "note": "In r²SCAN it lies 320% above the host's phonon bands. The light atom with the largest share is H (94%), which is nearest to O at 0.98 Å and Nb at 2.35 Å.", "r²SCAN": 3449.0, "HSE06": 3526.0, "PBEsol": 3202.0, "RPBE": 3364.0}], "agreement": {"margin": 10.0, "all methods": {"on_each_member's_sign": {"agree": 3, "disagree": 0}, "on_each_pair's_order": {"agree": 3, "disagree": 0}}, "HSE06 against r²SCAN": {"on_each_member's_sign": {"agree": 3, "disagree": 0}, "on_each_pair's_order": {"agree": 3, "disagree": 0}, "mean_difference": 46.7, "mean_absolute_difference_as_percent_of_the_mean_size": 2.0, "mean_absolute_difference_in_changes_between_members_as_percent_of_their_mean_size": 3.6}, "PBEsol against r²SCAN": {"on_each_member's_sign": {"agree": 3, "disagree": 0}, "on_each_pair's_order": {"agree": 3, "disagree": 0}, "mean_difference": -164.0, "mean_absolute_difference_as_percent_of_the_mean_size": 6.9, "mean_absolute_difference_in_changes_between_members_as_percent_of_their_mean_size": 8.0}, "RPBE against r²SCAN": {"on_each_member's_sign": {"agree": 3, "disagree": 0}, "on_each_pair's_order": {"agree": 3, "disagree": 0}, "mean_difference": -76.0, "mean_absolute_difference_as_percent_of_the_mean_size": 3.2, "mean_absolute_difference_in_changes_between_members_as_percent_of_their_mean_size": 1.6}}}]}